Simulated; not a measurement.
{"series": "Thermal ALD from Cu(hfac)2 and Al(CH3CH(CH2)CH3)3", "what_changes": "the film or its face", "about": "These values are gathered from the members' own records, and the series may have further members that aren't given here. A pair of members is compared in the methods that have both. The methods disagree on it if two put it in opposite orders, each by more than any stated margin, and it's otherwise too close to tell if one is within that margin. Signs are counted likewise. A percentage is null where the mean size is within the margin. Agreement between methods doesn't show that they're right.", "quantities": [{"quantity": "the lowest temperature at which one dose of the precursor by itself leaves a C atom a nm² in broken ligands, in K", "methods_and_checks": ["Our own mean-field simulations of thermal ALD on one face of the film, every 25 °C from 50 to 650 °C, with rate constants from plane-wave DFT: rev-vdW-DF2's structures and vibrations, and each functional's single points. Doses are 10 Pa of the precursor for 2 s and 100 Pa of each co-reactant for 10 s. optB88-vdW is close kin to rev-vdW-DF2, and RPBE has no dispersion, which can give a molecule a false barrier to landing. The model has only the film's own surface and buries free carbon only where a quantity says so, so it can miss the decomposition that ends a real window. It assumes that by-products never return, so that an uphill cycle can run, that a dose of Si or B limits itself, and that just one layer of a compound film can react in a cycle, and mixes freely. It also assumes that H and a co-reactant's own species don't crowd the precursor's, though in DFT's layers they do. Many windows rest on that, so a note gives rev-vdW-DF2's value with shared crowding where it differs. Each cycle has its own list of steps, whose choice can change a carbon-bearing precursor's growth hundreds of times, and decide whether there is any. A full layer can jam, since a step's products need their whole size in it, which can give a false lack of growth. Growth can be very sensitive to those sizes: making one residue 7% smaller cut one cycle's a hundredfold, and giving fragments that differ only in H their own sizes, in place of one, moved some onsets by over 200 K, in several functionals alike. Growth counts as the film's where it's near its composition, the precursor doesn't go on depositing with its residues, and no one foreign solid stays favoured, with over one atom a nm² of its foreign elements on the face, through all the doses (in unlimited growth, the precursor's) of the last cycle, or of most of the last ones where they swing. One usually is after some dose, so a real film may be impure. Growth doesn't count as self-limited where a longer dose of the precursor, or of a co-reactant with Al or Zn, was found to raise the deposit steeply, to several layers. All four functionals put every checked deposition from a halide, a carbonyl or RuO4 too far uphill, by about half of its enthalpy's mean size, so a lack of growth, or etching, may be false even where they agree. This model missed our pass mark against published processes (70% of each outcome right, and temperatures within 50 K, better than guessing their median and 75% in order). So did an earlier version, whose cases guided its changes. It ran at its own doses, on flat faces, and is fitted to no case, but wasn't built blind to any. Growth counted, self-limited or not, at any temperature that the paper tried, unless one foreign solid stayed favoured. The figures are rev-vdW-DF2's. Its new cases are too few for a pass. Of 6 processes that grew the metal, it grew it in 3, but all of those are just old cases with one more dose. In 6 that grew an oxide or a nitride, it grew no metal, but nothing else either. For 7 precursors, its temperatures of decomposition were a mean 219 K from the published ones (42% of the absolute temperature; +162 K with its sign), or 120 K (23%; +40 K) if their carbon can become graphite, against 85 K for guessing their median. Many of the published ones are only upper bounds, and one is disputed. On the old cases, which are no test of the changes, it grew the metal in 19 of the 24 that did (RPBE in 4, and rev-vdW-DF2 in 2 if every adsorbate crowds every other), and wrongly in 3 of the 11 that didn't. It was off by 78 K (16%; +58 K) in 18 lowest reported temperatures of growth, against 47 K for guessing, and by 267 K (50%; +255 K) in 8 of decomposition, or 126 K (24%; +37 K) with graphite, against 86 K. Temperatures outside 50 to 650 °C count as those ends, and without graphite 9 of the 15 precursors didn't decompose below 650 °C. Most of the processes that grew the metal burn the ligands of Ru, Rh or Ir, and none confirms the model's growth from a chloride, or of a silicide or an aluminide. The model also missed our pass mark on published processes for Co, Cu, Ni, Pt, W and four nitrides, with no silicide or aluminide among them. They were listed beforehand, but the model was then changed after runs on closely related cycles, and a few weren't calculated. In rev-vdW-DF2 it grew the metal in 13 of 15 that did (7 if every adsorbate crowds every other, and 4 in RPBE), though two of those were only a Cu precursor's own decomposition. The count stayed at 13 until more of nitrogen's steps were added, which made it 14, but that came after these results had been seen, so the gain is no test. It grew the metal in just 2 of 12 more that had been set aside as poorer tests. It grew a conducting nitride in 2 of 10 that did, and only from 450 °C. Of 28 that gave an oxide, another nitride or nothing, it wrongly grew the conductor in 11 (4 with that crowding), and nothing in 14. With O₂ or O₃ as the only co-reactant, all 12 processes of Co, Cu, Ni and W really gave oxides, but it gave the metal in 7. It was off by a mean 122 K (23% of the absolute temperature; +89 K with its sign) in 11 lowest reported temperatures of growth, most of all on the nitrides, against 79 K for guessing their median. In 11 temperatures of decomposition, many only bounds and none on Cu or Ni, it was off by 264 K (51%; +264 K), or 135 K (26%; +84 K) with graphite, against 66 K. Those figures count as 650 °C the 2 that didn't grow below that, and the 7 that didn't decompose (1 with graphite)."], "members": [{"member": "η₂-CuAl(001)", "note": "Perhaps lower in rev-vdW-DF2, r²SCAN+rVV10, optB88-vdW and RPBE. As the precursor lands, a ligand already lets go of much of its hold on the metal, so its binding includes that, and its first barriers aren't those of the whole molecule. Whether a search finds such a form is partly chance, and can make similar precursors' binding differ by over 2 eV. The precursor's carbon has no sink in the model's main runs, so any that stays shuts the face, and limits the growth by assumption. A lack of deposition by the precursor alone, or a window's upper end, is therefore no sign that it's stable. In the other limit, if its carbon can also become graphite with no barrier, which may be too easy, the precursor alone still stops up to 650 °C in rev-vdW-DF2. Other residues, or fragments that don't reach bare C, can still shut the face, so that is no sign of stability either. Near or below the simulated amounts of F*, DFT's layers rebuild the face or react, so their saturation is unsure, and a real face may go on reacting.", "rev-vdW-DF2": 323.0, "r²SCAN+rVV10": 323.0, "optB88-vdW": 323.0, "RPBE": 323.0}, {"member": "θ-CuAl₂(001)", "note": "Perhaps lower in rev-vdW-DF2, r²SCAN+rVV10, optB88-vdW and RPBE. As the precursor lands, a ligand already lets go of much of its hold on the metal, so its binding includes that, and its first barriers aren't those of the whole molecule. Whether a search finds such a form is partly chance, and can make similar precursors' binding differ by over 2 eV. The precursor's carbon has no sink in the model's main runs, so any that stays shuts the face, and limits the growth by assumption. A lack of deposition by the precursor alone, or a window's upper end, is therefore no sign that it's stable. In the other limit, if its carbon can also become graphite with no barrier, which may be too easy, the precursor alone still stops up to 650 °C in rev-vdW-DF2. Other residues, or fragments that don't reach bare C, can still shut the face, so that is no sign of stability either. Near or below the simulated amounts of F*, DFT's layers rebuild the face or react, so their saturation is unsure, and a real face may go on reacting.", "rev-vdW-DF2": 323.0, "r²SCAN+rVV10": 323.0, "optB88-vdW": 323.0, "RPBE": 323.0}, {"member": "θ-CuAl₂(101)", "note": "Perhaps lower in rev-vdW-DF2, r²SCAN+rVV10, optB88-vdW and RPBE. As the precursor lands, a ligand already lets go of much of its hold on the metal, so its binding includes that, and its first barriers aren't those of the whole molecule. Whether a search finds such a form is partly chance, and can make similar precursors' binding differ by over 2 eV. The precursor's carbon has no sink in the model's main runs, so any that stays shuts the face, and limits the growth by assumption. A lack of deposition by the precursor alone, or a window's upper end, is therefore no sign that it's stable. In the other limit, if its carbon can also become graphite with no barrier, which may be too easy, the precursor alone still stops up to 650 °C in rev-vdW-DF2. Other residues, or fragments that don't reach bare C, can still shut the face, so that is no sign of stability either. Near or below the simulated amounts of F*, DFT's layers rebuild the face or react, so their saturation is unsure, and a real face may go on reacting.", "rev-vdW-DF2": 323.0, "r²SCAN+rVV10": 323.0, "optB88-vdW": 323.0, "RPBE": 323.0}], "agreement": {"margin": 25.0, "all methods but RPBE": {"on_each_member's_sign": {"agree": 3, "disagree": 0}, "on_each_pair's_order": {"agree": 0, "disagree": 0, "too_close_to_tell": 3}}, "all methods": {"on_each_member's_sign": {"agree": 3, "disagree": 0}, "on_each_pair's_order": {"agree": 0, "disagree": 0, "too_close_to_tell": 3}}, "r²SCAN+rVV10 against rev-vdW-DF2": {"on_each_member's_sign": {"agree": 3, "disagree": 0}, "on_each_pair's_order": {"agree": 0, "disagree": 0, "too_close_to_tell": 3}, "mean_difference": 0.0, "mean_absolute_difference_as_percent_of_the_mean_size": 0.0, "mean_absolute_difference_in_changes_between_members_as_percent_of_their_mean_size": null}, "optB88-vdW against rev-vdW-DF2": {"on_each_member's_sign": {"agree": 3, "disagree": 0}, "on_each_pair's_order": {"agree": 0, "disagree": 0, "too_close_to_tell": 3}, "mean_difference": 0.0, "mean_absolute_difference_as_percent_of_the_mean_size": 0.0, "mean_absolute_difference_in_changes_between_members_as_percent_of_their_mean_size": null}, "RPBE against rev-vdW-DF2": {"on_each_member's_sign": {"agree": 3, "disagree": 0}, "on_each_pair's_order": {"agree": 0, "disagree": 0, "too_close_to_tell": 3}, "mean_difference": 0.0, "mean_absolute_difference_as_percent_of_the_mean_size": 0.0, "mean_absolute_difference_in_changes_between_members_as_percent_of_their_mean_size": null}}}, {"quantity": "the width of the film's window of self-limited growth up to 400 °C, in K (25 for each temperature in it)", "methods_and_checks": ["Our own mean-field simulations of thermal ALD on one face of the film, every 25 °C from 50 to 650 °C, with rate constants from plane-wave DFT: rev-vdW-DF2's structures and vibrations, and each functional's single points. Doses are 10 Pa of the precursor for 2 s and 100 Pa of each co-reactant for 10 s. optB88-vdW is close kin to rev-vdW-DF2, and RPBE has no dispersion, which can give a molecule a false barrier to landing. The model has only the film's own surface and buries free carbon only where a quantity says so, so it can miss the decomposition that ends a real window. It assumes that by-products never return, so that an uphill cycle can run, that a dose of Si or B limits itself, and that just one layer of a compound film can react in a cycle, and mixes freely. It also assumes that H and a co-reactant's own species don't crowd the precursor's, though in DFT's layers they do. Many windows rest on that, so a note gives rev-vdW-DF2's value with shared crowding where it differs. Each cycle has its own list of steps, whose choice can change a carbon-bearing precursor's growth hundreds of times, and decide whether there is any. A full layer can jam, since a step's products need their whole size in it, which can give a false lack of growth. Growth can be very sensitive to those sizes: making one residue 7% smaller cut one cycle's a hundredfold, and giving fragments that differ only in H their own sizes, in place of one, moved some onsets by over 200 K, in several functionals alike. Growth counts as the film's where it's near its composition, the precursor doesn't go on depositing with its residues, and no one foreign solid stays favoured, with over one atom a nm² of its foreign elements on the face, through all the doses (in unlimited growth, the precursor's) of the last cycle, or of most of the last ones where they swing. One usually is after some dose, so a real film may be impure. Growth doesn't count as self-limited where a longer dose of the precursor, or of a co-reactant with Al or Zn, was found to raise the deposit steeply, to several layers. All four functionals put every checked deposition from a halide, a carbonyl or RuO4 too far uphill, by about half of its enthalpy's mean size, so a lack of growth, or etching, may be false even where they agree. This model missed our pass mark against published processes (70% of each outcome right, and temperatures within 50 K, better than guessing their median and 75% in order). So did an earlier version, whose cases guided its changes. It ran at its own doses, on flat faces, and is fitted to no case, but wasn't built blind to any. Growth counted, self-limited or not, at any temperature that the paper tried, unless one foreign solid stayed favoured. The figures are rev-vdW-DF2's. Its new cases are too few for a pass. Of 6 processes that grew the metal, it grew it in 3, but all of those are just old cases with one more dose. In 6 that grew an oxide or a nitride, it grew no metal, but nothing else either. For 7 precursors, its temperatures of decomposition were a mean 219 K from the published ones (42% of the absolute temperature; +162 K with its sign), or 120 K (23%; +40 K) if their carbon can become graphite, against 85 K for guessing their median. Many of the published ones are only upper bounds, and one is disputed. On the old cases, which are no test of the changes, it grew the metal in 19 of the 24 that did (RPBE in 4, and rev-vdW-DF2 in 2 if every adsorbate crowds every other), and wrongly in 3 of the 11 that didn't. It was off by 78 K (16%; +58 K) in 18 lowest reported temperatures of growth, against 47 K for guessing, and by 267 K (50%; +255 K) in 8 of decomposition, or 126 K (24%; +37 K) with graphite, against 86 K. Temperatures outside 50 to 650 °C count as those ends, and without graphite 9 of the 15 precursors didn't decompose below 650 °C. Most of the processes that grew the metal burn the ligands of Ru, Rh or Ir, and none confirms the model's growth from a chloride, or of a silicide or an aluminide. The model also missed our pass mark on published processes for Co, Cu, Ni, Pt, W and four nitrides, with no silicide or aluminide among them. They were listed beforehand, but the model was then changed after runs on closely related cycles, and a few weren't calculated. In rev-vdW-DF2 it grew the metal in 13 of 15 that did (7 if every adsorbate crowds every other, and 4 in RPBE), though two of those were only a Cu precursor's own decomposition. The count stayed at 13 until more of nitrogen's steps were added, which made it 14, but that came after these results had been seen, so the gain is no test. It grew the metal in just 2 of 12 more that had been set aside as poorer tests. It grew a conducting nitride in 2 of 10 that did, and only from 450 °C. Of 28 that gave an oxide, another nitride or nothing, it wrongly grew the conductor in 11 (4 with that crowding), and nothing in 14. With O₂ or O₃ as the only co-reactant, all 12 processes of Co, Cu, Ni and W really gave oxides, but it gave the metal in 7. It was off by a mean 122 K (23% of the absolute temperature; +89 K with its sign) in 11 lowest reported temperatures of growth, most of all on the nitrides, against 79 K for guessing their median. In 11 temperatures of decomposition, many only bounds and none on Cu or Ni, it was off by 264 K (51%; +264 K), or 135 K (26%; +84 K) with graphite, against 66 K. Those figures count as 650 °C the 2 that didn't grow below that, and the 7 that didn't decompose (1 with graphite)."], "members": [{"member": "η₂-CuAl(001)", "note": "As the precursor lands, a ligand already lets go of much of its hold on the metal, so its binding includes that, and its first barriers aren't those of the whole molecule. Whether a search finds such a form is partly chance, and can make similar precursors' binding differ by over 2 eV. The precursor's carbon has no sink in the model's main runs, so any that stays shuts the face, and limits the growth by assumption. A lack of deposition by the precursor alone, or a window's upper end, is therefore no sign that it's stable. In the other limit, if its carbon can also become graphite with no barrier, which may be too easy, the precursor alone still stops up to 650 °C in rev-vdW-DF2. Other residues, or fragments that don't reach bare C, can still shut the face, so that is no sign of stability either. Near or below the simulated amounts of F*, DFT's layers rebuild the face or react, so their saturation is unsure, and a real face may go on reacting.", "rev-vdW-DF2": 0.0, "r²SCAN+rVV10": 0.0, "optB88-vdW": 0.0, "RPBE": 0.0}, {"member": "θ-CuAl₂(001)", "note": "As the precursor lands, a ligand already lets go of much of its hold on the metal, so its binding includes that, and its first barriers aren't those of the whole molecule. Whether a search finds such a form is partly chance, and can make similar precursors' binding differ by over 2 eV. The precursor's carbon has no sink in the model's main runs, so any that stays shuts the face, and limits the growth by assumption. A lack of deposition by the precursor alone, or a window's upper end, is therefore no sign that it's stable. In the other limit, if its carbon can also become graphite with no barrier, which may be too easy, the precursor alone still stops up to 650 °C in rev-vdW-DF2. Other residues, or fragments that don't reach bare C, can still shut the face, so that is no sign of stability either. Near or below the simulated amounts of F*, DFT's layers rebuild the face or react, so their saturation is unsure, and a real face may go on reacting.", "rev-vdW-DF2": 0.0, "r²SCAN+rVV10": 0.0, "optB88-vdW": 0.0, "RPBE": 0.0}, {"member": "θ-CuAl₂(101)", "note": "As the precursor lands, a ligand already lets go of much of its hold on the metal, so its binding includes that, and its first barriers aren't those of the whole molecule. Whether a search finds such a form is partly chance, and can make similar precursors' binding differ by over 2 eV. The precursor's carbon has no sink in the model's main runs, so any that stays shuts the face, and limits the growth by assumption. A lack of deposition by the precursor alone, or a window's upper end, is therefore no sign that it's stable. In the other limit, if its carbon can also become graphite with no barrier, which may be too easy, the precursor alone still stops up to 650 °C in rev-vdW-DF2. Other residues, or fragments that don't reach bare C, can still shut the face, so that is no sign of stability either. Near or below the simulated amounts of F*, DFT's layers rebuild the face or react, so their saturation is unsure, and a real face may go on reacting.", "rev-vdW-DF2": 0.0, "r²SCAN+rVV10": 0.0, "optB88-vdW": 0.0, "RPBE": 0.0}], "agreement": {"margin": 25.0, "all methods but RPBE": {"on_each_member's_sign": {"agree": 0, "disagree": 0, "too_close_to_tell": 3}, "on_each_pair's_order": {"agree": 0, "disagree": 0, "too_close_to_tell": 3}}, "all methods": {"on_each_member's_sign": {"agree": 0, "disagree": 0, "too_close_to_tell": 3}, "on_each_pair's_order": {"agree": 0, "disagree": 0, "too_close_to_tell": 3}}, "r²SCAN+rVV10 against rev-vdW-DF2": {"on_each_member's_sign": {"agree": 0, "disagree": 0, "too_close_to_tell": 3}, "on_each_pair's_order": {"agree": 0, "disagree": 0, "too_close_to_tell": 3}, "mean_difference": 0.0, "mean_absolute_difference_as_percent_of_the_mean_size": null, "mean_absolute_difference_in_changes_between_members_as_percent_of_their_mean_size": null}, "optB88-vdW against rev-vdW-DF2": {"on_each_member's_sign": {"agree": 0, "disagree": 0, "too_close_to_tell": 3}, "on_each_pair's_order": {"agree": 0, "disagree": 0, "too_close_to_tell": 3}, "mean_difference": 0.0, "mean_absolute_difference_as_percent_of_the_mean_size": null, "mean_absolute_difference_in_changes_between_members_as_percent_of_their_mean_size": null}, "RPBE against rev-vdW-DF2": {"on_each_member's_sign": {"agree": 0, "disagree": 0, "too_close_to_tell": 3}, "on_each_pair's_order": {"agree": 0, "disagree": 0, "too_close_to_tell": 3}, "mean_difference": 0.0, "mean_absolute_difference_as_percent_of_the_mean_size": null, "mean_absolute_difference_in_changes_between_members_as_percent_of_their_mean_size": null}}}]}